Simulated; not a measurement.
{"material": "R-3m NaLuS₂(10-14) on I4₁/amd In₂S₃(001)", "family": "junctions of semiconductors and insulators", "design": {"substrate": "In2S3", "film": "NaLuS2", "fit": 1}, "method": "One abrupt interface between two stoichiometric slabs in vacuum, at 0 K, with the film strained to the substrate. Indices are on the axes of each space group's standard setting. Each crystal was relaxed beforehand in r²SCAN+rVV10 in VASP. The learned potential PET-MAD ranked its faces and endings, and with D3 chose the arrangement, and but for magnetic metals and some other magnets set the film's thinning and inner displacements and each slab's far face, which DFT holds as they are. r²SCAN+rVV10 in our DFT code (PAW, 480 eV, dipole correction) relaxed up to 6 Å on each side of the interface, and the same atoms of each slab alone, for up to three pairs of endings. The values are those of the pair with the highest work of separation less the cost of its two cuts, which is the potential's less what the bare slabs gain in DFT. Band edges are those of the unstrained bulk crystals in HSE06, plus any spin–orbit shift from r²SCAN in VASP, lined up by the atoms' potentials in each slab's middle, and followed to the interface along any field there.", "check_against_measurements": {"summary": "The valence offsets were compared with published measurements on 103 pairs, whatever face was measured, and the conduction offsets on 40, many of them derived from measured gaps. They were 0.91 and 0.93 eV off (root mean square). Half of the valence offsets were within 0.38 eV, but 19 missed by over 1 eV, and the worst by 3.9 eV. Sorted afterwards, those with a face that is said to be made neutral by a partly filled plane, or with a warning of a field, did no better than predicting no change, and those with a gap of over 6 eV were about 1.2 eV off. The work and the dipole are unchecked. About a fifth of the library was added after this comparison: most of its magnets, ordered alloys and semimetals, every crystal of over 24 atoms, and those with Pr, Nd or a noble gas.", "properties": {"valence offset": {"bar": "missed, with a mean error in a change of 0.92 eV, against a bar of 0.35 and 1.76 for predicting no change", "least_change_taken_as_resolved": "0.95 eV"}, "conduction offset": {"bar": "missed, with a mean error in a change of 0.70 eV, against a bar of 0.35 and 1.42 for predicting no change", "least_change_taken_as_resolved": "0.95 eV"}}}, "known_limit": "Where our DFT code holds a lanthanide's 4f shell in the core, it uses pslibrary's PAW files with an added f projector. That projector was set by agreement with VASP, so a repeat in VASP isn't wholly independent. Our DFT code often warns that a k-mesh, which is shifted off Γ, lacks the crystal's symmetry. For 107 bulk crystals with that warning, the HSE06 gaps were within 0.1 eV of VASP's. Its effect on the slabs is untested.", "warnings": ["The 4f electrons of Lu are held in the core, as for a trivalent atom, by pslibrary's PAW files with an added f projector that was set by agreement with VASP.", "Only those faces of In₂S₃ that have small cells were tried, so it may have one of lower energy.", "Nothing tests how far the two crystals would react in time, or whether this interface could be grown. Other faces, endings or oxygen contents can give very different values."], "substrate": {"formula": "In2S3", "space_group": "I4_1/amd", "lattice_lengths_A": [7.643, 7.643, 32.488], "face": "(001)", "cells_in_the_ending": 1, "outer_planes_before_relaxing": "In₂S₄, In at 1.3 Å, In₂S₄ at 2.8 Å", "on_the_relaxed_bare_face": "each element's outermost atom lies at a depth of 0.0 Å for S and 0.5 Å for In", "hse06_gap_eV": 1.93, "r2scan_rvv10_gap_without_spin_orbit_coupling_eV": 1.45, "spin_orbit_coupling_included": true, "bare_ionisation_energy_eV": 6.73, "bare_electron_affinity_eV": 4.8}, "film": {"formula": "NaLuS2", "space_group": "R-3m", "lattice_lengths_A": [3.865, 3.865, 19.616], "face": "(10-14)", "cells_in_the_ending": 1, "outer_planes_before_relaxing": "NaLuS₂, NaLuS₂ at 2.9 Å", "on_the_relaxed_bare_face": "each element's outermost atom lies at a depth of 0.0 Å for S, 0.1 Å for Na and 0.4 Å for Lu", "note": "The lattice lengths are the unstrained crystal's, and the bare levels the strained film's.", "hse06_gap_eV": 3.25, "r2scan_rvv10_gap_without_spin_orbit_coupling_eV": 2.73, "spin_orbit_coupling_included": true, "bare_ionisation_energy_eV": 5.72, "bare_electron_affinity_eV": 2.47}, "fit": "2 cells of NaLuS₂(10-14) on 1 of In₂S₃(001), with [20-2-1] along [010], in 58.4 Å² and 116 atoms; the film is strained by −1.1% and −3.5% in the plane and +1.3% along its normal", "values": {"valence_offset_eV": 0.13, "conduction_offset_eV": 1.44, "work_of_separation_J_per_m2": 0.96, "shortest_distance_across_A": 2.61, "interface_dipole_eV": -0.88, "alignment": "between types I and II, as the two valence edges are nearly level"}, "standard_errors": {}, "definitions": {"valence_offset_eV": "The film's valence edge less the substrate's.", "conduction_offset_eV": "The film's conduction edge less the substrate's.", "work_of_separation_J_per_m2": "The energy to part the interface into two relaxed slabs, with the film still strained.", "shortest_distance_across_A": "The shortest distance between an atom of the substrate and one of the film.", "interface_dipole_eV": "How far joining raises the film's levels against the substrate's, from where a common vacuum level puts them."}, "search": ["the learned potential PET-MAD, with D3's dispersion, relaxed 32 placings, and has a work of separation of 0.98 J/m² for this one", "In₂S₃ ends, before relaxing and in one cell of its face, in In₂S₄, In at 1.3 Å, In₂S₄ at 2.8 Å", "NaLuS₂ ends, before relaxing and in one cell of its face, in NaLuS₂, NaLuS₂ at 2.9 Å"], "other_endings": [], "bonding": "shortest distance across 2.61 Å (S–In, the film's atom first); contacts within 1.17 times their covalent radii and 0.7 Å of both atoms' shortest: S–In 3.4 per nm² at 2.61 Å, Lu–S 3.4 per nm² at 2.73–2.81 Å, Na–S 3.4 per nm² at 2.76–2.90 Å", "structure": {"cell_A": [[7.643, 0.0, 0.0], [0.0, 7.643, 0.0], [0.0, 0.0, 56.0]], "symbols": "S S In In S S In S S In In S S In S S In In S S S S In In S S In S S In In S S In S S In In S S S S In In S S In S S In In S S In S S In In S S S Na Lu S S Na Lu S S Na Lu S S Na Lu S S Na Lu S S Na Lu S S Na Lu S S Na Lu S S Na Lu S S Na Lu S S Na Lu S S Na Lu S S Na Lu S S Na Lu S", "substrate_atoms": 60, "positions_from_the_learned_potential_A": [[2.12, 3.82, 7.16], [5.52, 3.82, 7.17], [3.82, 5.73, 7.73], [3.82, 1.91, 7.73], [5.58, 7.64, 7.6], [2.06, 7.64, 7.6], [7.64, 3.82, 8.49], [3.82, 5.84, 10.25], [3.82, 1.8, 10.25], [5.81, 0.0, 10.14], [1.83, 7.64, 10.14], [0.0, 1.9, 10.15], [7.64, 5.74, 10.14], [3.82, 3.82, 11.63], [5.8, 0.0, 12.7], [1.84, 0.0, 12.7], [0.0, 1.76, 12.83], [0.0, 5.88, 12.83], [1.74, 3.82, 12.98], [5.9, 3.82, 12.98], [7.64, 2.08, 15.45], [7.64, 5.56, 15.45], [2.06, 3.82, 15.6], [5.58, 3.82, 15.6], [3.82, 5.66, 15.73], [3.82, 1.98, 15.73], [0.0, 0.0, 16.8], [1.96, 3.82, 18.25], [5.68, 3.82, 18.25], [3.82, 5.73, 18.28], [3.82, 1.91, 18.28], [5.68, 7.64, 18.31], [1.96, 7.64, 18.31], [0.0, 3.82, 19.75], [3.82, 5.8, 20.82], [3.82, 1.84, 20.82], [5.58, 0.0, 20.95], [2.06, 0.0, 20.95], [0.0, 1.74, 21.1], [0.0, 5.9, 21.1], [5.9, 7.64, 23.58], [1.74, 7.64, 23.58], [7.64, 2.06, 23.72], [7.64, 5.58, 23.72], [1.84, 3.82, 23.85], [5.8, 3.82, 23.85], [3.81, 7.64, 24.93], [0.02, 1.98, 26.37], [0.02, 5.66, 26.37], [1.92, 3.82, 26.38], [5.74, 3.82, 26.38], [3.81, 5.66, 26.44], [3.81, 1.99, 26.44], [7.64, 0.0, 27.86], [2.05, 3.82, 29.03], [5.69, 3.82, 28.93], [3.91, 5.67, 29.1], [3.91, 1.97, 29.1], [5.6, 7.64, 29.2], [2.09, 7.64, 29.17], [4.55, 5.74, 48.84], [2.54, 3.83, 48.68], [6.25, 3.83, 48.47], [0.48, 5.74, 48.54], [6.34, 3.83, 45.89], [4.34, 5.74, 45.88], [0.56, 5.74, 45.86], [2.38, 3.83, 45.74], [0.53, 5.75, 43.17], [6.18, 3.83, 43.05], [2.36, 3.83, 43.05], [4.19, 5.73, 42.93], [2.35, 3.84, 40.37], [0.36, 5.74, 40.25], [4.18, 5.74, 40.25], [6.01, 3.82, 40.13], [4.17, 5.75, 37.57], [2.18, 3.83, 37.45], [6.0, 3.83, 37.45], [0.19, 5.73, 37.33], [5.97, 3.82, 34.77], [3.98, 5.73, 34.63], [0.17, 5.73, 34.64], [2.0, 3.82, 34.5], [0.13, 5.74, 31.98], [5.78, 0.0, 31.94], [1.93, 7.64, 31.87], [3.77, 5.72, 31.72], [4.55, 1.92, 48.84], [2.54, 0.01, 48.68], [6.25, 0.01, 48.47], [0.48, 1.92, 48.54], [6.34, 0.01, 45.89], [4.34, 1.92, 45.88], [0.56, 1.92, 45.86], [2.38, 0.01, 45.74], [0.53, 1.93, 43.17], [6.18, 0.01, 43.05], [2.36, 0.01, 43.05], [4.19, 1.91, 42.93], [2.35, 0.01, 40.37], [0.36, 1.92, 40.25], [4.18, 1.92, 40.25], [6.01, 7.64, 40.13], [4.17, 1.93, 37.57], [2.18, 0.01, 37.45], [6.0, 0.01, 37.45], [0.19, 1.91, 37.33], [5.97, 0.0, 34.78], [3.98, 1.92, 34.63], [0.17, 1.92, 34.63], [2.0, 0.0, 34.55], [0.13, 1.91, 31.98], [5.81, 3.82, 31.79], [1.91, 3.82, 31.8], [3.77, 1.92, 31.72]], "relaxed_positions_A": [[2.12, 3.82, 7.16], [5.52, 3.82, 7.17], [3.82, 5.73, 7.73], [3.82, 1.91, 7.73], [5.58, 7.64, 7.6], [2.06, 7.64, 7.6], [7.64, 3.82, 8.49], [3.82, 5.84, 10.25], [3.82, 1.8, 10.25], [5.81, 0.0, 10.14], [1.83, 7.64, 10.14], [0.0, 1.9, 10.15], [7.64, 5.74, 10.14], [3.82, 3.82, 11.63], [5.8, 0.0, 12.7], [1.84, 0.0, 12.7], [0.0, 1.76, 12.83], [0.0, 5.88, 12.83], [1.74, 3.82, 12.98], [5.9, 3.82, 12.98], [7.64, 2.08, 15.45], [7.64, 5.56, 15.45], [2.06, 3.82, 15.6], [5.58, 3.82, 15.6], [3.82, 5.66, 15.73], [3.82, 1.98, 15.73], [0.0, 0.0, 16.8], [1.96, 3.82, 18.25], [5.68, 3.82, 18.25], [3.82, 5.73, 18.28], [3.82, 1.91, 18.28], [5.68, 7.64, 18.31], [1.96, 7.64, 18.31], [0.0, 3.82, 19.75], [3.82, 5.8, 20.82], [3.82, 1.84, 20.82], [5.58, 0.0, 20.95], [2.06, 0.0, 20.95], [0.0, 1.74, 21.1], [0.0, 5.9, 21.1], [5.9, 7.64, 23.58], [1.74, 7.64, 23.58], [7.64, 2.06, 23.72], [7.64, 5.58, 23.72], [1.84, 3.82, 23.85], [5.8, 3.82, 23.85], [3.82, 7.64, 24.95], [0.02, 1.98, 26.37], [0.02, 5.66, 26.37], [1.91, 3.82, 26.39], [5.74, 3.82, 26.39], [3.81, 5.65, 26.44], [3.81, 1.99, 26.44], [7.64, 0.0, 27.88], [2.05, 3.82, 29.02], [5.68, 3.82, 28.93], [3.9, 5.67, 29.12], [3.9, 1.97, 29.12], [5.59, 7.64, 29.2], [2.09, 7.64, 29.17], [4.54, 5.74, 48.85], [2.53, 3.83, 48.69], [6.24, 3.83, 48.48], [0.47, 5.74, 48.55], [6.33, 3.83, 45.9], [4.34, 5.74, 45.9], [0.56, 5.74, 45.87], [2.37, 3.83, 45.75], [0.52, 5.75, 43.18], [6.17, 3.83, 43.06], [2.35, 3.83, 43.06], [4.19, 5.73, 42.94], [2.34, 3.83, 40.38], [0.35, 5.74, 40.26], [4.17, 5.74, 40.26], [6.01, 3.82, 40.14], [4.16, 5.75, 37.58], [2.17, 3.83, 37.46], [6.0, 3.83, 37.46], [0.19, 5.73, 37.34], [5.98, 3.82, 34.77], [3.99, 5.73, 34.67], [0.17, 5.73, 34.66], [2.0, 3.82, 34.5], [0.14, 5.74, 31.98], [5.79, 0.0, 31.95], [1.93, 7.64, 31.89], [3.77, 5.72, 31.73], [4.54, 1.92, 48.85], [2.53, 0.01, 48.69], [6.24, 0.01, 48.48], [0.47, 1.92, 48.55], [6.33, 0.01, 45.9], [4.34, 1.92, 45.9], [0.56, 1.92, 45.87], [2.37, 0.01, 45.75], [0.52, 1.92, 43.18], [6.17, 0.0, 43.06], [2.35, 0.0, 43.06], [4.19, 1.91, 42.94], [2.34, 0.01, 40.38], [0.35, 1.91, 40.26], [4.17, 1.91, 40.26], [6.01, 7.64, 40.14], [4.16, 1.92, 37.58], [2.17, 0.0, 37.46], [6.0, 0.0, 37.46], [0.19, 1.91, 37.34], [5.98, 0.0, 34.78], [3.99, 1.92, 34.67], [0.17, 1.92, 34.66], [2.0, 0.0, 34.54], [0.14, 1.91, 31.98], [5.82, 3.82, 31.83], [1.9, 3.82, 31.82], [3.77, 1.93, 31.73]], "largest_force_eV_per_A": 0.078}, "run_times": ["structure search with the learned potential PET-MAD and D3 (116 atoms): 355 s on 16 vCPUs (AMD EPYC).", "r²SCAN+rVV10 potentials and edges of a bulk crystal in our DFT code (40 atoms): 16 s on 16 vCPUs (AMD EPYC).", "HSE06 band edges of a bulk crystal in our DFT code (40 atoms): 16 s on 60 vCPUs (AMD EPYC).", "r²SCAN+rVV10 potentials and edges of a bulk crystal in our DFT code (4 atoms): 4 s on 16 vCPUs (AMD EPYC).", "HSE06 band edges of a bulk crystal in our DFT code (4 atoms): 17 s on 16 vCPUs (AMD EPYC).", "r²SCAN+rVV10 relaxation of a slab in our DFT code, 2 runs (56 to 116 atoms): 62 to 683 s each on 16 vCPUs (AMD EPYC, Intel Xeon).", "r²SCAN+rVV10 single point of a slab in our DFT code, 2 runs (56 to 116 atoms): 194 to 1,427 s each on 16 vCPUs (Intel Xeon).", "r²SCAN+rVV10 relaxation of a slab in our DFT code (60 atoms): 38 s on 16 vCPUs (AMD EPYC).", "r²SCAN+rVV10 single point of a slab in our DFT code (60 atoms): 34 s on 16 vCPUs (AMD EPYC)."]}